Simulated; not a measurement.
{"material": "I4₁/amd Sn(110) on C2/c Li₃TaO₄(010)", "family": "metals on semiconductors and insulators", "design": {"substrate": "Li3TaO4", "film": "Sn", "fit": 1}, "method": "One abrupt interface between two stoichiometric slabs in vacuum, at 0 K, with the film strained to the substrate. Indices are on the axes of each space group's standard setting. Each crystal was relaxed beforehand in r²SCAN+rVV10 in VASP. The learned potential PET-MAD ranked its faces and endings, and with D3 chose the arrangement, and but for magnetic metals and some other magnets set the film's thinning and inner displacements and each slab's far face, which DFT holds as they are. r²SCAN+rVV10 in our DFT code (PAW, 480 eV, dipole correction) relaxed up to 6 Å on each side of the interface, and the same atoms of each slab alone, for up to three pairs of endings. The values are those of the pair with the highest work of separation less the cost of its two cuts, which is the potential's less what the bare slabs gain in DFT. Band edges are those of the unstrained bulk crystals in HSE06, plus any spin–orbit shift from r²SCAN in VASP, lined up by the atoms' potentials in each slab's middle, and followed to the interface along any field there.", "check_against_measurements": {"summary": "The barriers were compared with published measurements on 249 pairs, whatever face was measured and with a pair's two barriers related by its measured gap, and were 0.45 eV off for electrons and 0.53 for holes (root mean square), with the largest misses on wide gaps. Their differences between two substrates under one metal beat predicting none, though for electrons only narrowly without the gaps of over 5 eV, but those between two metals on one substrate didn't: they were 0.44 eV off against 0.38, though 70% of those measured at 0.2 eV or more had the right sign. The works were compared with those of 62 pairs, mostly from liquid drops on ceramics or glass and then raised by 28% (the median by which the solid metals' calculated surface energies exceed their liquids' measured surface tensions), and were 0.76 J/m² too high on average, most of all on nitrides, SiC and diamond, and their differences were worse than predicting none (1.04 against 0.54 J/m²). The dipole is unchecked. Where two metals' barriers were calculated to differ by 0.65 eV or more, the measured difference was typically a third of that, so a ranking of metals is the calculation's, and may not hold in real contacts. The 25 electron barriers that were calculated at 0.6 eV or less, with 1.5 eV or more for holes, were 0.5 eV too low on average. About a fifth of the library was added after this comparison: most of its magnets, ordered alloys and semimetals, every crystal of over 24 atoms, and those with Pr, Nd or a noble gas. Eleven electron barriers with those metals, seven of them Cr's, were then 0.77 eV off, or 0.43 without Cr on BN, which was 2.2 eV too low. Three more were stopped unfinished.", "properties": {"electron barrier": {"bar": "missed, with an error in a change of substrate of 0.63 eV, against a bar of 0.40 and 1.31 for predicting no change", "least_change_taken_as_resolved": "0.65 eV"}, "hole barrier": {"bar": "missed, with an error in a change of substrate of 0.80 eV, against a bar of 0.40 and 1.71 for predicting no change", "least_change_taken_as_resolved": "0.8 eV"}}, "failed": {"a barrier's change between two metals on one substrate": "an error of 0.44 eV, against a bar of 0.40 and 0.38 for predicting no change", "work of separation": "an error in a change of 1.04 J/m², against a bar of 0.45 and 0.54 for predicting no change"}}, "known_limit": "Against measurements of liquid metals on crystals with a gap, this method's works of separation did worse than predicting no change. They are those of ideal, clean faces, and can be many times the measured ones, above all on diamond, SiC and nitrides.", "warnings": ["Only those faces of Li₃TaO₄ that have small cells were tried, so it may have one of lower energy.", "Nothing tests how far the two crystals would react in time, or whether this interface could be grown. Other faces, endings or oxygen contents can give very different values."], "caution": "Some of these results are doubtful; see the notes after them.", "substrate": {"formula": "Li3TaO4", "space_group": "C2/c", "lattice_lengths_A": [8.431, 8.459, 9.246], "face": "(010)", "cells_in_the_ending": 1, "outer_planes_before_relaxing": "Li₆O₈, Ta₂ at 0.3 Å, Li₄Ta₂O₈ at 2.3 Å, Li₂ at 2.5 Å", "on_the_relaxed_bare_face": "each element's outermost atom lies at a depth of 0.0 Å for O, 0.1 Å for Li and 0.4 Å for Ta", "hse06_gap_eV": 6.16, "r2scan_rvv10_gap_without_spin_orbit_coupling_eV": 5.12, "spin_orbit_coupling_included": true, "bare_ionisation_energy_eV": 7.35, "bare_electron_affinity_eV": 1.19}, "film": {"formula": "Sn", "space_group": "I4_1/amd", "lattice_lengths_A": [5.836, 5.836, 3.185], "face": "(110)", "cells_in_the_ending": 1, "outer_planes_before_relaxing": "Sn, Sn at 2.1 Å", "note": "The lattice lengths are the unstrained crystal's, and the bare levels the strained film's.", "bare_work_function_eV": 4.5}, "fit": "5 cells of Sn(110) on 1 of Li₃TaO₄(010), with [1-10] along [100], in 69.4 Å² and 190 atoms; the film is strained by +3.4% and +2.1% in the plane and −1.7% along its normal", "values": {"electron_barrier_eV": 2.31, "hole_barrier_eV": 3.85, "work_of_separation_J_per_m2": 0.34, "shortest_distance_across_A": 2.33, "interface_dipole_eV": 0.99}, "standard_errors": {}, "definitions": {"electron_barrier_eV": "The substrate's conduction edge less the Fermi level.", "hole_barrier_eV": "The Fermi level less the substrate's valence edge.", "work_of_separation_J_per_m2": "The energy to part the interface into two relaxed slabs, with the film still strained.", "shortest_distance_across_A": "The shortest distance between an atom of the substrate and one of the film.", "interface_dipole_eV": "How far joining raises the film's levels against the substrate's, from where a common vacuum level puts them."}, "search": ["the learned potential PET-MAD, with D3's dispersion, relaxed 32 placings, and has a work of separation of 0.35 J/m² for this one", "Li₃TaO₄ ends, before relaxing and in one cell of its face, in Li₆O₈, Ta₂ at 0.3 Å, Li₄Ta₂O₈ at 2.3 Å, Li₂ at 2.5 Å", "Sn ends, before relaxing and in one cell of its face, in Sn, Sn at 2.1 Å"], "other_endings": [], "bonding": "shortest distance across 2.33 Å (Sn–O, the film's atom first); contacts within 1.17 times their covalent radii and 0.7 Å of both atoms' shortest: Sn–O 1.4 per nm² at 2.33 Å, Sn–Li 1.4 per nm² at 3.09 Å, Sn–Ta 1.4 per nm² at 3.44 Å", "structure": {"cell_A": [[8.431, 0.0, 0.0], [4.212, 8.231, 0.0], [0.0, 0.0, 46.08]], "symbols": "Li Li O O Li Li Li Li O O O O O O Ta Ta Ta Ta O O O O O O Li Li Li Li O O Li Li Li Li O O Li Li Li Li O O O O O O Ta Ta Ta Ta O O O O O O Li Li Li Li O O Li Li Li Li O O Li Li Li Li O O O O O O Ta Ta Ta Ta O O O O O O Li Li Li Li O O Li Li Li Li O O Li Li Li Li O O O O O O Ta Ta Ta Ta O O O O O O Li Li Li Li O O Li Li Li Li O O Li Li Li Li O O O O O O Ta Ta Ta Ta O O O O O O Li Li Li Li O O Li Li Sn Sn Sn Sn Sn Sn Sn Sn Sn Sn Sn Sn Sn Sn Sn Sn Sn Sn Sn Sn Sn Sn Sn Sn Sn Sn Sn Sn Sn Sn", "substrate_atoms": 160, "positions_from_the_learned_potential_A": [[6.57, 5.16, 7.04], [8.19, 7.19, 7.05], [2.11, 3.24, 6.95], [8.43, 0.87, 6.94], [4.23, 3.2, 7.02], [6.31, 0.91, 7.02], [2.05, 1.21, 7.06], [8.49, 2.89, 7.06], [4.04, 5.24, 7.0], [10.71, 7.1, 7.01], [6.19, 7.08, 7.07], [8.57, 5.26, 7.07], [4.18, 0.96, 7.2], [6.36, 3.15, 7.2], [4.32, 7.25, 7.31], [10.43, 5.09, 7.31], [4.06, 1.04, 9.06], [6.47, 3.08, 9.06], [4.23, 7.24, 9.16], [10.52, 5.1, 9.16], [2.19, 1.09, 9.22], [8.35, 3.03, 9.22], [4.34, 3.0, 9.23], [6.2, 1.12, 9.23], [6.33, 7.12, 9.24], [8.42, 5.23, 9.24], [4.18, 5.05, 9.31], [10.57, 7.3, 9.31], [6.31, 5.05, 9.34], [8.44, 7.3, 9.34], [1.92, 3.07, 9.41], [8.62, 1.04, 9.41], [10.71, 5.15, 11.17], [4.04, 7.2, 11.17], [6.34, 3.19, 11.22], [4.2, 0.93, 11.22], [8.48, 3.17, 11.26], [2.06, 0.95, 11.26], [6.32, 1.13, 11.31], [4.22, 2.99, 11.31], [8.3, 5.24, 11.32], [6.45, 7.11, 11.32], [10.45, 7.15, 11.33], [4.3, 5.2, 11.33], [8.42, 0.98, 11.42], [2.12, 3.14, 11.42], [8.57, 7.21, 11.47], [6.18, 5.14, 11.47], [8.29, 1.03, 13.3], [2.25, 3.09, 13.3], [8.44, 7.25, 13.35], [6.31, 5.09, 13.35], [6.41, 1.08, 13.44], [4.13, 3.03, 13.44], [8.55, 2.99, 13.45], [1.98, 1.12, 13.45], [10.54, 7.1, 13.46], [4.21, 5.24, 13.46], [8.37, 5.06, 13.51], [6.38, 7.29, 13.51], [10.52, 5.05, 13.57], [4.23, 7.3, 13.57], [6.15, 3.08, 13.63], [4.39, 1.03, 13.63], [6.5, 5.15, 15.37], [8.25, 7.2, 15.37], [2.12, 3.18, 15.43], [8.42, 0.94, 15.43], [4.27, 3.17, 15.49], [6.26, 0.95, 15.49], [2.1, 1.13, 15.54], [8.44, 2.99, 15.54], [4.09, 5.24, 15.55], [10.66, 7.11, 15.55], [6.23, 7.15, 15.56], [8.51, 5.2, 15.56], [4.2, 0.98, 15.65], [6.33, 3.14, 15.65], [4.36, 7.21, 15.7], [10.39, 5.14, 15.7], [4.07, 1.03, 17.53], [6.47, 3.09, 17.53], [4.23, 7.25, 17.58], [10.52, 5.09, 17.58], [2.19, 1.08, 17.67], [8.34, 3.03, 17.67], [4.34, 2.99, 17.68], [6.2, 1.12, 17.68], [6.33, 7.1, 17.69], [8.42, 5.24, 17.69], [4.16, 5.06, 17.74], [10.59, 7.29, 17.74], [6.31, 5.05, 17.8], [8.44, 7.3, 17.8], [1.93, 3.08, 17.86], [8.6, 1.03, 17.86], [10.71, 5.15, 19.6], [4.04, 7.2, 19.6], [6.34, 3.18, 19.66], [4.2, 0.94, 19.66], [8.49, 3.17, 19.72], [2.05, 0.95, 19.72], [6.32, 1.13, 19.77], [4.22, 2.99, 19.77], [8.3, 5.24, 19.78], [6.45, 7.11, 19.78], [10.45, 7.15, 19.79], [4.3, 5.2, 19.79], [8.42, 0.98, 19.88], [2.12, 3.14, 19.88], [8.57, 7.21, 19.93], [6.18, 5.14, 19.93], [8.3, 1.02, 21.75], [2.24, 3.09, 21.75], [8.44, 7.27, 21.81], [6.31, 5.07, 21.81], [6.42, 1.1, 21.91], [4.12, 3.03, 21.9], [8.55, 2.99, 21.92], [1.98, 1.13, 21.91], [10.54, 7.12, 21.9], [4.2, 5.23, 21.89], [8.38, 5.06, 21.93], [6.38, 7.29, 21.94], [10.51, 5.05, 22.01], [4.23, 7.3, 22.01], [6.14, 3.08, 22.02], [4.39, 1.04, 22.04], [6.54, 5.16, 23.73], [8.24, 7.19, 23.81], [2.1, 3.18, 23.89], [8.42, 0.92, 23.9], [4.27, 3.21, 23.93], [6.3, 0.91, 23.93], [2.09, 1.13, 23.96], [8.4, 3.01, 24.0], [4.08, 5.22, 24.0], [10.67, 7.11, 23.99], [6.25, 7.11, 24.02], [8.5, 5.21, 24.01], [4.2, 1.01, 24.05], [6.33, 3.24, 24.2], [4.37, 7.17, 24.16], [10.38, 5.15, 24.14], [4.09, 0.98, 25.9], [6.44, 3.08, 26.04], [4.26, 7.24, 26.02], [10.49, 5.08, 26.0], [2.22, 1.11, 26.07], [8.31, 2.96, 26.15], [4.38, 2.97, 26.25], [6.17, 1.11, 26.11], [6.37, 7.11, 26.15], [8.47, 5.37, 26.18], [4.07, 5.03, 26.25], [10.55, 7.31, 26.15], [6.34, 4.95, 26.71], [8.42, 7.36, 26.23], [1.85, 3.06, 26.13], [8.67, 1.02, 26.14], [4.03, 2.06, 39.14], [6.15, 1.25, 37.21], [4.04, 0.42, 35.12], [6.36, 3.4, 33.12], [4.27, 2.09, 31.04], [6.59, 2.06, 29.27], [8.25, 3.7, 39.14], [1.93, 2.9, 37.21], [8.25, 2.06, 35.12], [10.57, 5.04, 33.16], [8.49, 3.78, 31.02], [2.35, 3.55, 29.21], [4.03, 5.35, 39.14], [6.15, 4.55, 37.21], [4.04, 3.71, 35.12], [6.33, 6.66, 33.09], [4.2, 5.33, 30.96], [6.5, 5.26, 28.92], [8.25, 6.99, 39.14], [10.36, 6.19, 37.21], [8.25, 5.36, 35.12], [6.33, 0.1, 33.12], [8.55, 6.98, 31.08], [10.79, 6.88, 29.19], [8.25, 0.41, 39.14], [6.14, 7.84, 37.21], [4.04, 7.0, 35.12], [2.11, 1.75, 33.11], [8.45, 0.42, 30.97], [2.42, 0.24, 29.27]], "relaxed_positions_A": [[6.57, 5.16, 7.04], [8.19, 7.19, 7.05], [2.11, 3.24, 6.95], [8.43, 0.87, 6.94], [4.23, 3.2, 7.02], [6.31, 0.91, 7.02], [2.05, 1.21, 7.06], [8.49, 2.89, 7.06], [4.04, 5.24, 7.0], [10.71, 7.1, 7.01], [6.19, 7.08, 7.07], [8.57, 5.26, 7.07], [4.18, 0.96, 7.2], [6.36, 3.15, 7.2], [4.32, 7.25, 7.31], [10.43, 5.09, 7.31], [4.06, 1.04, 9.06], [6.47, 3.08, 9.06], [4.23, 7.24, 9.16], [10.52, 5.1, 9.16], [2.19, 1.09, 9.22], [8.35, 3.03, 9.22], [4.34, 3.0, 9.23], [6.2, 1.12, 9.23], [6.33, 7.12, 9.24], [8.42, 5.23, 9.24], [4.18, 5.05, 9.31], [10.57, 7.3, 9.31], [6.31, 5.05, 9.34], [8.44, 7.3, 9.34], [1.92, 3.07, 9.41], [8.62, 1.04, 9.41], [10.71, 5.15, 11.17], [4.04, 7.2, 11.17], [6.34, 3.19, 11.22], [4.2, 0.93, 11.22], [8.48, 3.17, 11.26], [2.06, 0.95, 11.26], [6.32, 1.13, 11.31], [4.22, 2.99, 11.31], [8.3, 5.24, 11.32], [6.45, 7.11, 11.32], [10.45, 7.15, 11.33], [4.3, 5.2, 11.33], [8.42, 0.98, 11.42], [2.12, 3.14, 11.42], [8.57, 7.21, 11.47], [6.18, 5.14, 11.47], [8.29, 1.03, 13.3], [2.25, 3.09, 13.3], [8.44, 7.25, 13.35], [6.31, 5.09, 13.35], [6.41, 1.08, 13.44], [4.13, 3.03, 13.44], [8.55, 2.99, 13.45], [1.98, 1.12, 13.45], [10.54, 7.1, 13.46], [4.21, 5.24, 13.46], [8.37, 5.06, 13.51], [6.38, 7.29, 13.51], [10.52, 5.05, 13.57], [4.23, 7.3, 13.57], [6.15, 3.08, 13.63], [4.39, 1.03, 13.63], [6.5, 5.15, 15.37], [8.25, 7.2, 15.37], [2.12, 3.18, 15.43], [8.42, 0.94, 15.43], [4.27, 3.17, 15.49], [6.26, 0.95, 15.49], [2.1, 1.13, 15.54], [8.44, 2.99, 15.54], [4.09, 5.24, 15.55], [10.66, 7.11, 15.55], [6.23, 7.15, 15.56], [8.51, 5.2, 15.56], [4.2, 0.98, 15.65], [6.33, 3.14, 15.65], [4.36, 7.21, 15.7], [10.39, 5.14, 15.7], [4.07, 1.03, 17.53], [6.47, 3.09, 17.53], [4.23, 7.25, 17.58], [10.52, 5.09, 17.58], [2.19, 1.08, 17.67], [8.34, 3.03, 17.67], [4.34, 2.99, 17.68], [6.2, 1.12, 17.68], [6.33, 7.1, 17.69], [8.42, 5.24, 17.69], [4.16, 5.06, 17.74], [10.59, 7.29, 17.74], [6.31, 5.05, 17.8], [8.44, 7.3, 17.8], [1.93, 3.08, 17.86], [8.6, 1.03, 17.86], [10.71, 5.15, 19.6], [4.04, 7.2, 19.6], [6.34, 3.18, 19.66], [4.2, 0.94, 19.66], [8.49, 3.17, 19.72], [2.05, 0.95, 19.72], [6.32, 1.13, 19.77], [4.22, 2.99, 19.77], [8.3, 5.24, 19.78], [6.45, 7.11, 19.78], [10.45, 7.15, 19.79], [4.3, 5.2, 19.79], [8.42, 0.98, 19.88], [2.12, 3.14, 19.88], [8.57, 7.21, 19.93], [6.18, 5.14, 19.93], [8.3, 1.01, 21.76], [2.25, 3.1, 21.76], [8.44, 7.26, 21.81], [6.31, 5.08, 21.8], [6.42, 1.09, 21.91], [4.12, 3.04, 21.9], [8.55, 2.99, 21.92], [1.98, 1.13, 21.91], [10.55, 7.11, 21.92], [4.19, 5.24, 21.91], [8.39, 5.05, 21.95], [6.38, 7.3, 21.96], [10.52, 5.05, 22.01], [4.23, 7.29, 22.01], [6.15, 3.08, 22.06], [4.39, 1.04, 22.06], [6.53, 5.15, 23.74], [8.25, 7.19, 23.83], [2.11, 3.19, 23.89], [8.42, 0.92, 23.9], [4.27, 3.21, 23.96], [6.3, 0.92, 23.97], [2.09, 1.13, 23.99], [8.41, 3.01, 24.03], [4.08, 5.22, 24.01], [10.67, 7.11, 24.0], [6.25, 7.11, 24.02], [8.5, 5.21, 24.02], [4.2, 1.01, 24.07], [6.33, 3.23, 24.19], [4.37, 7.18, 24.18], [10.38, 5.15, 24.17], [4.09, 0.98, 25.92], [6.45, 3.1, 26.04], [4.27, 7.24, 26.04], [10.49, 5.09, 26.02], [2.22, 1.12, 26.06], [8.31, 2.97, 26.14], [4.38, 2.97, 26.25], [6.17, 1.12, 26.12], [6.37, 7.08, 26.19], [8.46, 5.36, 26.24], [4.09, 5.03, 26.33], [10.56, 7.32, 26.21], [6.33, 4.95, 26.69], [8.44, 7.36, 26.25], [1.86, 3.06, 26.19], [8.67, 1.03, 26.19], [3.94, 2.06, 39.25], [6.05, 1.26, 37.32], [3.95, 0.42, 35.22], [6.25, 3.39, 33.24], [4.28, 2.0, 31.12], [6.63, 2.1, 29.33], [8.15, 3.71, 39.25], [1.84, 2.9, 37.32], [8.16, 2.07, 35.22], [10.48, 5.03, 33.31], [8.53, 3.74, 31.12], [2.39, 3.62, 29.25], [3.94, 5.35, 39.25], [6.05, 4.55, 37.32], [3.94, 3.71, 35.22], [6.24, 6.66, 33.21], [4.22, 5.26, 31.07], [6.51, 5.28, 28.99], [8.15, 7.0, 39.25], [10.27, 6.2, 37.32], [8.16, 5.36, 35.22], [6.2, 0.03, 33.22], [8.51, 6.93, 31.1], [10.84, 6.96, 29.27], [8.16, 0.41, 39.25], [6.05, 7.84, 37.32], [3.94, 7.01, 35.22], [2.01, 1.76, 33.25], [8.49, 0.36, 31.07], [2.44, 0.31, 29.29]], "largest_force_eV_per_A": 0.039}, "notes_on_the_results": {"warnings": ["In the joined cell, through much of the slab of Sn, some distances between neighbours have changed by about 0.4 Å beyond any strain, so it may no longer have the structure that is named."]}, "run_times": ["structure search with the learned potential PET-MAD and D3 (190 atoms): 341 s on 16 vCPUs (AMD EPYC).", "r²SCAN+rVV10 potentials and edges of a bulk crystal in our DFT code (32 atoms): 25 s on 16 vCPUs (AMD EPYC).", "HSE06 band edges of a bulk crystal in our DFT code (32 atoms): 13 s on 60 vCPUs (AMD EPYC).", "r²SCAN+rVV10 relaxation of a slab in our DFT code, 3 runs (30 to 190 atoms): 123 to 602 s each on 16 vCPUs (AMD EPYC, Intel Xeon).", "r²SCAN+rVV10 single point of a slab in our DFT code, 3 runs (30 to 190 atoms): 19 to 401 s each on 16 vCPUs (AMD EPYC)."]}